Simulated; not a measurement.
{"series": "Pairs of a vacancy of N with a defect on a site of N in orthorhombic Si2N2O, at the charge -1", "what_changes": "the partner", "about": "These values are gathered from the members' own records, and the series may have further members that aren't given here. A pair of members is compared in the methods that have both. The methods disagree on it if two put it in opposite orders, each by more than any stated margin, and it's otherwise too close to tell if one is within that margin. Signs are counted likewise. A percentage is null where the mean size is within the margin. Agreement between methods doesn't show that they're right.", "quantities": [{"quantity": "the relaxation volume with the Fermi level tied to the valence band's edge, in Å³", "methods_and_checks": ["Plane-wave PAW DFT, from supercells' stresses, with each method on its own lattice. Against measurements, and as a share of their mean size, HSE06 missed the volumes of 12 dopants in Si, Ge, GaAs and diamond by 20% on average, the pressure shifts of 16 levels in Si, Ge, GaAs and InP by 19%, and the traceless dipoles of 6 defects in Si and diamond by 26%, with every clear sign right. Most of those levels' shifts are largely the band's own. No other host was checked, and so no oxide or nitride."], "members": [{"member": "C on a site of N", "HSE06": 2.9, "DD-r²SCAN": 3.1, "r²SCAN": 3.5}, {"member": "O on a site of N", "HSE06": 4.1, "DD-r²SCAN": 3.9, "r²SCAN": 4.7}], "agreement": {"margin": 0.7, "all methods": {"on_each_member's_sign": {"agree": 2, "disagree": 0}, "on_each_pair's_order": {"agree": 1, "disagree": 0}}, "DD-r²SCAN against HSE06": {"on_each_member's_sign": {"agree": 2, "disagree": 0}, "on_each_pair's_order": {"agree": 1, "disagree": 0}, "mean_difference": 0.0, "mean_absolute_difference_as_percent_of_the_mean_size": 5.7, "mean_absolute_difference_in_changes_between_members_as_percent_of_their_mean_size": 33.3}, "r²SCAN against HSE06": {"on_each_member's_sign": {"agree": 2, "disagree": 0}, "on_each_pair's_order": {"agree": 1, "disagree": 0}, "mean_difference": 0.6, "mean_absolute_difference_as_percent_of_the_mean_size": 17.1, "mean_absolute_difference_in_changes_between_members_as_percent_of_their_mean_size": 0.0}}}]}